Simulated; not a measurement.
{"film": "amorphous In–Ga oxide (In:Ga = 1:2)", "defect": "an added N₂ molecule", "method": "Plane-wave PAW DFT in our DFT code, at the one k-point (¼, ¼, ¼) and at the film's own fixed lattice. r²SCAN found the structures, with the middle of a smooth cutoff at 330 eV in the searches and then at 540 eV. HSE06, DD-PBE0 and HISS are single points at those structures, at 510 eV. DD-PBE0 has 1/ε∞ = 0.284 of exact exchange, by the film's calculated ε∞, and HISS is a double range-separated hybrid. An even number of electrons was relaxed without spin, and then tested for a lower magnetic state in r²SCAN, but not in the hybrids. \"HSE06, relaxed\" is no single point, but has each structure converged again in HSE06. At each charge DFT relaxed starting structures about the site. Where a first round of those gave a form of the wanted sort, with an even number of electrons, a learned potential proposed more. The lowest form of that sort was taken, which needn't be the lowest in the cell. Where hops were searched, it then settled, step by step, into any lower minimum that it reaches with its charge kept, either over less than 0.2 eV or, if that minimum is no hop away, by a way no higher than its lowest hop. The film wasn't annealed about it. Only whole, neutral N₂ was searched. The first starts lay within about 3.5 Å of the chosen O, and were followed wherever they relaxed to. No dispersion correction was added, which would lower a molecule's energy in the film. Its turning and rattling are treated as harmonic vibrations, which is crude in a wide void. A formation energy counts from the free molecule at rest. A site that has no such form, as one that traps nothing, has no value. Two sites that lead to one form count once. Each quantity is over the sites that have it in all the methods shown, if there are at least four, and a method that lacks over a fifth of its sites isn't shown. Any groups are by the metals about the defect's anion, or for a level or a filling about the O that was taken out.", "film's_making": "The film is modelled by 8 cubic, periodic and stoichiometric cells of 180 atoms, with no surface and no hydrogen of their own. A learned potential cooled each from a melt, at 10 K/ps from 1,900 to 700 K, at no pressure. r²SCAN relaxed the cells to zero pressure, though a cube keeps a shear stress of about 1 GPa, and aged them: it put a vacancy (neutral, and +2) or a proton at each O, or a hydride beside each metal atom, relaxed, undid that and relaxed again, and kept any form that was over 0.04 eV lower with no O–O or metal–metal bond. A wider search can still find lower ones. A sputtered or ALD film isn't made so, and its structure may differ.", "known_errors": {"levels": "At 30 sites of ten such defects in three compositions, r²SCAN's search was repeated with up to twice the starts and other random shakes. Of their 55 forms, 51 kept their energy within 0.05 eV. The other four differed by 0.3 to 0.5 eV (20 to 35% of r²SCAN's mean gap), two each way, so a search can miss a lower form. In cells four times as large, relaxed again in r²SCAN at the lower cutoff and with no new search, 55 formation energies moved by 0.13 eV, and 39 levels by 0.12 (root mean squares; both about 9% of that gap). Those of charged added O, of two holes and of two trapped electrons moved by up to 0.5. At the same structures, 16 r²SCAN levels differed in VASP by 0.04 eV, and 47 formation energies by 0.08 (root mean squares; 3 and 6% of that gap)."}, "lab_check": {"levels": "No energy or level of this defect in an amorphous film was compared with a measurement, so those and their trends with composition are unchecked."}, "density_g/cm³": 5.82, "sites": "8 in 8 cells, each an O that was chosen beside its cell's widest void", "of_which_had_their_hops_searched,_and_so_could_settle_lower": 8, "mean_gap_eV": {"r²SCAN": 1.85, "HSE06": 2.92, "DD-PBE0": 3.95, "HISS": 3.9, "HSE06, relaxed": 2.97}, "the formation energy at charge 0, in eV": {"sites": 8, "mean": {"r²SCAN": 1.51, "HSE06": 1.9, "DD-PBE0": 1.85, "HISS": 1.76, "HSE06, relaxed": 1.89}, "standard_deviation": {"r²SCAN": 0.37, "HSE06": 0.4, "DD-PBE0": 0.4, "HISS": 0.44, "HSE06, relaxed": 0.4}, "least": {"r²SCAN": 0.95, "HSE06": 1.29, "DD-PBE0": 1.24, "HISS": 1.11, "HSE06, relaxed": 1.28}, "most": {"r²SCAN": 2.01, "HSE06": 2.47, "DD-PBE0": 2.45, "HISS": 2.47, "HSE06, relaxed": 2.46}}}